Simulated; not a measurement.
{"reaction": "Ir(acac)(cod) + SiH2Cl2 → Ir(cod)Cl + SiH2ClOC(CH3)(CHC(CH3)(O))", "what": "Exchange of ligands in the gas: acac on Ir changes places with Cl on the Si of SiH2Cl2.", "abbreviations": {"acac": "acetylacetonate, C5H7O2", "cod": "1,5-cyclooctadiene, C8H12"}, "about": "One reaction of two uncharged molecules in the gas. The first is a precursor for atomic layer or chemical vapour deposition, a fragment of one or the product of its earlier exchanges, and the other a co-reactant, etchant, by-product or radical that it may meet. Such reactions run where doses overlap, and are only analogues of those on a surface. The reaction was listed by rule, so the same pair may react faster in another way, and its molecules may never have been made. Each is taken as a monomer, though some, such as BH3 and many of Al's, dimerise. Formulas show which atoms are joined, and no multiple bonds.", "method": {"program": "PySCF 2.15.1, in Gaussian basis sets with density fitting. Elements beyond Kr have scalar-relativistic core potentials, and lighter ones no relativity.", "search": "The learned potential OrbMol-v2 searched each molecule's shapes, conformers and spins. It sought the path from random guesses with the bonds half made, and by drawing the free molecules together, and followed each saddle down on both sides. Isomers of one complex are taken to interconvert freely.", "structures": "The lowest few forms of each molecule and the lowest path's saddles were relaxed in ωB97X-D3(BJ), in def2-TZVP with def2-SVP on C and H. So were that path's intermediates, and the reactants' complex and the deepest one where the potential binds them by over 34 kJ/mol, in one whole spin. That functional also gave the harmonic vibrations (by finite differences), the dipoles, the Mayer bond orders and the Hirshfeld charges, whose free atoms are spherical, spin-restricted Hartree–Fock ones.", "energies": "Single points on those structures in def2-TZVPD, with no counterpoise correction. ωB97M-V is the main method, and each molecule has the spin that is lowest in it. Open shells are unrestricted, and so is a singlet saddle, pair's complex or molecule with a partly filled d shell, where ωB97X-D3(BJ) finds that lower. Those states were tested for stability only in that functional, from which the others start. The d⁰ molecules of Cr, Ru and Os were tested too, unless a doubt says otherwise, but are taken as open shells only where all four functionals prefer that by 8 kJ/mol or more, since exact exchange favours it. Other singlet molecules are restricted and untested. r²SCAN has no exact exchange, and usually puts barriers too low. Spin–orbit coupling is left out, but for the levels of free O, OH and halogen atoms, which are from separate first-order PBE0 runs in our DFT code.", "thermal_terms": "Ideal gases at 1 bar, of rigid rotors with unscaled harmonic vibrations, each in one conformer. The entropy of modes under about 100 cm⁻¹ is damped by Grimme's formula. All the methods share these terms.", "rates": "Transition-state theory from the free reactants over each saddle, with Eckart's tunnelling. That is in series with their meeting, as hard spheres 5 Å across, and with the products' parting, by detailed balance with such a meeting (or for a single product, with its falling apart at kT/h). They're forward rates, in the limit of high pressure, with any complex in a steady state. An error of 10 kJ/mol changes one eightfold at 300 °C. The shared entropies' error can be tenfold too, and isn't in the spread."}, "known_errors": ["Against measurements on small molecules, ωB97M-V missed three of our five marks. Its reaction enthalpies are off by 7 kJ/mol on average (8%) in 27 cases with no transition metal, which passed, and by 20 (24%) in 14 with one, which missed. Its 16 rates of abstraction are off threefold on average, which passed. Its 12 other rates are off twentyfold, and their changes between like cases by 106%, which missed. The worst are its only two of transition metals: Ti(NMe2)4 with NH3 is ten million times too slow, for no known reason, and Fe(CO)4 with H2, which changes spin, 20,000 times too fast. Its 20 activation energies are off by 7 kJ/mol (42%), which missed. In that order CCSD(T), which lacks that Ti case, is off by 6%, 16%, elevenfold, eightfold and 21%. Four more cases have no calculated rate. Nearly all the rates are of silanes and germanes, and none is of Mo, W, Ru, Rh or Ir, nor of an exchange between centres, a silylation, an addition to an oxo or a transfer of O.", "In 47 random cases with a rate, most of them small, a separate search from other random starts gave one over ten times higher in 1 (2%), by 300,000 times, and over ten times lower in 2.", "DFT refines only the potential's lowest saddle for a stage, unless that fails. "], "molecules": {"Ir(acac)(cod)": {"spin": "singlet", "reacting_bonds": ["Ir–O 2.06 Å, order 0.44; summed over that group's 2 donor atoms, 0.87"], "charges_e": ["Ir +0.20"], "dipole_D": 1.87, "symmetry_number": 2}, "SiH2Cl2": {"spin": "singlet", "reacting_bonds": ["Si–Cl 2.04 Å, order 1.18"], "charges_e": ["Si +0.35"], "dipole_D": 1.23, "symmetry_number": 2}, "Ir(cod)Cl": {"spin": "singlet", "reacting_bonds": ["Ir–Cl 2.29 Å, order 0.84"], "charges_e": ["Ir +0.24"], "dipole_D": 4.66, "symmetry_number": 1}, "SiH2ClOC(CH3)(CHC(CH3)(O))": {"spin": "singlet", "reacting_bonds": ["Si–O 1.72 Å, order 0.87; summed over that group's 2 donor atoms, 1.38"], "charges_e": ["Si +0.35"], "dipole_D": 7.0, "symmetry_number": 1}}, "reaction_enthalpy_at_298_K_kJ_mol": {"ωB97M-V": 83.2, "PW6B95-D3(BJ)": 73.2, "PBE0-D3(BJ)": 78.2, "r²SCAN-D4": 84.7, "range": "11.5 kJ/mol, 14% of their mean size", "signs": "agree"}, "of_which_zero_point_kJ_mol": 0.3, "reaction_entropy_at_298_K_J_mol_K": 33.4, "ωB97M-V_reaction_free_energy_at_1_bar_kJ_mol": {"100 °C": 70.8, "200 °C": 67.5, "300 °C": 64.2, "400 °C": 60.8}, "paths": [{"whole_spin": "singlet", "tries": 224, "path": "The lowest found. A lower one may exist.", "stages": [{"saddle_between": "the reactants' complex and the products' complex, by descents on the potential, whose saddle is like this one", "imaginary_mode_cm-1": "112i", "enthalpy_over_the_free_reactants_at_298_K_kJ_mol": {"ωB97M-V": 57.1, "PW6B95-D3(BJ)": 58.9, "PBE0-D3(BJ)": 59.8, "r²SCAN-D4": 62.8, "range": "5.7 kJ/mol, 10% of their mean size", "signs": "agree"}, "of_which_zero_point_kJ_mol": 3.4, "entropy_at_298_K_J_mol_K": -188.4, "parting": ["Ir–O 2.12 Å, order 0.31; summed over that group's 2 donor atoms, 0.36", "Si–Cl 2.30 Å, order 0.73"], "forming": ["Ir–Cl 2.47 Å, order 0.42", "Si–O 1.80 Å, order 0.68"], "charge_on_the_first_reactants_atoms_e": 0.22, "structure_Å": "Ir 0.00 0.00 0.00; C -4.25 1.04 0.62; H -4.21 0.59 1.62; H -4.52 2.10 0.68; H -5.03 0.54 0.03; C -2.92 0.88 -0.08; O -2.06 0.18 0.48; C -2.74 1.57 -1.34; H -3.39 2.41 -1.55; C -1.85 1.18 -2.30; C -1.65 1.93 -3.58; H -0.58 2.21 -3.65; H -1.87 1.26 -4.43; H -2.27 2.83 -3.64; O -1.09 0.09 -2.14; C 0.41 0.80 1.84; H -0.48 0.71 2.49; C 0.36 1.85 0.84; H -0.55 2.47 0.85; C 1.61 2.55 0.31; H 1.37 3.59 0.07; H 2.38 2.58 1.09; C 2.13 1.84 -0.95; H 3.22 1.99 -1.08; H 1.65 2.28 -1.84; C 1.80 0.35 -0.96; H 1.76 -0.10 -1.95; C 2.03 -0.52 0.14; H 2.13 -1.59 -0.11; C 2.72 -0.09 1.43; H 3.41 0.75 1.22; H 3.36 -0.91 1.79; C 1.69 0.30 2.49; H 1.42 -0.59 3.08; H 2.09 1.04 3.20; Cl -0.45 -2.22 -0.98; Si -1.28 -1.48 -2.98; H -0.02 -1.62 -3.74; H -2.31 -0.84 -3.85; Cl -2.30 -3.34 -3.10"}], "lowest_complexes_found": [{"what": "the products' complex", "enthalpy_over_the_free_reactants_at_298_K_kJ_mol": {"ωB97M-V": -45.0, "PW6B95-D3(BJ)": -48.5, "PBE0-D3(BJ)": -42.3, "r²SCAN-D4": -36.4, "range": "12.1 kJ/mol, 28% of their mean size", "signs": "agree"}, "entropy_at_298_K_J_mol_K": -176.7, "parting": ["Ir–O 3.34 Å, order 0.00", "Si–Cl 3.36 Å, order 0.07"], "forming": ["Ir–Cl 2.36 Å, order 0.65", "Si–O 1.72 Å, order 0.88; summed over that group's 2 donor atoms, 1.57"], "other_bonds_between_the_two": ["Ir–Cl 2.44 Å, order 0.43"], "charge_on_the_first_reactants_atoms_e": 0.18}]}], "rates": {"°C": [100, 200, 300, 400], "log10_rate_constant_cm3_per_molecule_and_s": {"ωB97M-V": [-24.3, -22.5, -21.3, -20.5], "PW6B95-D3(BJ)": [-24.6, -22.7, -21.5, -20.6], "PBE0-D3(BJ)": [-24.7, -22.8, -21.6, -20.7], "r²SCAN-D4": [-25.1, -23.2, -21.9, -20.9], "range": [0.8, 0.7, 0.6, 0.4]}, "ωB97M-V_log10_chance_per_collision": [-14.7, -13.0, -11.8, -11.0], "ωB97M-V_limited_at_300_°C_by": "a saddle", "ωB97M-V_tunnelling_factor_at_the_highest_saddle": [1.0, 1.0, 1.0, 1.0]}, "run_times": ["search over shapes, conformers and spins, with the learned potential OrbMol-v2 (35 atoms): 185 s on 16 vCPUs (AMD EPYC).", "ωB97X-D3(BJ) relaxations and vibrations, and single points in four functionals, in PySCF (35 atoms): 6,619 s on 16 vCPUs (AMD EPYC).", "search over shapes, conformers and spins, with the learned potential OrbMol-v2, 3 runs (5 to 22 atoms): 13 to 80 s each on 4 vCPUs (AMD EPYC, Intel Xeon).", "ωB97X-D3(BJ) relaxations and vibrations, and single points in four functionals, in PySCF (5 atoms): 66 s on 4 vCPUs (AMD EPYC).", "ωB97X-D3(BJ) relaxations and vibrations, and single points in four functionals, in PySCF, 2 runs (18 to 22 atoms): 779 to 1,727 s each on 8 vCPUs (AMD EPYC).", "search for a reaction's path, with the learned potential OrbMol-v2, 2 runs (40 atoms): 3,687 to 4,235 s each on 16 vCPUs (AMD EPYC).", "ωB97X-D3(BJ) saddle search and vibrations, and single points in four functionals, in PySCF (40 atoms): 10,230 s on 32 vCPUs (AMD EPYC).", "ωB97X-D3(BJ) relaxation of a complex, its vibrations, and single points in four functionals, in PySCF (40 atoms): 9,780 s on 32 vCPUs (AMD EPYC)."]}